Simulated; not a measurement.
{"formula": "NaBa2ReN4", "space_group": "P2_1/m", "property": "Bader charges", "method": {"name": "r²SCAN, with Bader's analysis of the density", "program": "our DFT code", "known_error": "In our tests on over 100 crystals, our DFT code's and VASP's mean charges of an element differed by 0.01 e in the median, and by about 0.3 e at most, in perchlorates, where our DFT code's match a calculation with all the electrons."}, "notes": ["Sites are numbered by element in the order of the structure's list, and are given only where an element's atoms differ by 0.05 e or more.", "A Bader charge is not an oxidation state: in a salt it's usually smaller, and in an alloy it also counts how the atoms share the space.", "Our own script averages the atoms' charges, and gives any maximum of the density on a bond between two like atoms of a non-metal or metalloid to those atoms.", "The values leave out spin–orbit coupling.", "The remaining notes are on the crystal's structure and ground state.", "The gap in r²SCAN is typically 20 to 30% too narrow, by our tests."], "structure": {"cell": {"a": 6.477, "b": 6.118, "c": 7.565, "beta": 102.63}, "sites": [["Na", "2e", 0.2226, 0.25, 0.2982], ["Ba", "2e", 0.7514, 0.25, 0.4611], ["Ba", "2e", 0.7568, 0.25, 0.9625], ["Re", "2e", 0.2188, 0.25, 0.7865], ["N", "2e", 0.3554, 0.25, 0.0222], ["N", "2e", 0.4098, 0.25, 0.6399], ["N", "4f", 0.0464, 0.0131, 0.7404]], "relaxed_in": "r²SCAN", "starting_structure": "a guess, made by putting other elements into another crystal's structure, and relaxing or resizing it with learned potentials"}, "values": {"mean_charges_e": {"Na": 0.85, "Ba": 1.46, "Re": 2.17, "N": -1.48}, "charges_of_unlike_sites_e": {"N1": -1.45, "N2": -1.51, "N3": -1.48}, "mean_basin_volumes_Å3": {"Na": 9.1, "Ba": 25.4, "Re": 12.7, "N": 18.4}}, "ground_state": {"method": "r²SCAN", "program": "our DFT code", "energy_above_hull_meV_per_atom": 0, "magnetic_order": "none"}, "run_times": {"this_property": ["Our DFT code, r²SCAN single point with Bader charges (16 atoms, 120 k-points): 25 s on 4 vCPUs (AMD EPYC)."]}}